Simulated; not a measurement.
{"material": "perovskite GdAlO₃, stress-free", "wanted": "its energy against competing phases", "series": ["perovskite AAlO₃, stress-free: A changes", "perovskite GdMO₃, stress-free: M changes"], "method": "Plane-wave PAW DFT in VASP 6.6.1 (a patched build, r10), at 0 K and without spin, in a neutral periodic cell, Gd₄Al₄O₁₂. It has a cutoff of 600 eV, mostly the GW potentials, a correction for Pulay stress, and 16 k-points, moved a quarter of a step off Γ. The 4f shell of Gd is held in the core. The learned potential PET-MAD searched for distortions from 34 shaken starts, and PBEsol relaxed its lowest minimum. Each functional relaxed the atoms and the lattice itself, and went on downhill wherever a vibration at Γ was unstable, alone or with a strain, whose stiffness was taken from the learned potential. So only distortions with this cell's period were tried. Each other phase has its own search and relaxations, in a cell and on a k-mesh of its own. The ilmenite-type and 4H hexagonal cells had no test of their vibrations in DFT. HSE06's energies are for the r²SCAN+rVV10 structures, as PBEsol's on a fine k-mesh plus the hybrid's change from it on a coarse one.", "definitions": "A formula unit is that of the undoped host, GdAlO₃, with its share of any added or missing atoms. Energies have no zero-point or thermal part, and no surfaces. A cell's framework is the bonds of the cations on Al's sites, up to 1.3 times each one's mean length. The cell counts as its phase while it keeps most of the ideal framework's bonds, gains few others, and keeps roughly its shape, so it may be tilted, distorted, or rebuilt around a dopant. Coordinations are Hoppe's effective ones.", "known_errors": ["These energies have no check against measurements for such oxides.", "In four cases, finer k-meshes moved these energies by up to 1.5 meV per formula unit (6% of that difference), and HSE06's by up to 4 meV (1% of that one).", "The learned potential slightly favours polar forms. Of the first 135 cells that were searched again from another seed, two ended lower, by 1 and 4 meV per formula unit. "], "the ilmenite-type phase's energy over the perovskite one's, in meV per formula unit": {"r²SCAN+rVV10": 1170.4, "PBEsol": 1052.0, "LDA": 1156.4, "HSE06": 1022.8, "methods_agree_on_the_sign": "yes"}, "the 4H hexagonal phase's energy over the perovskite one's, in meV per formula unit": {"r²SCAN+rVV10": 574.8, "PBEsol": 553.5, "LDA": 615.1, "HSE06": 525.2, "methods_agree_on_the_sign": "yes"}, "each_phase_in_r²SCAN+rVV10": {"perovskite": {"space_group": "Pnma", "a_b_c_A": [3.712, 3.712, 3.703], "volume_per_formula_unit_A3": 51.02, "mean_bond_A_and_coordination": {"Gd": [2.412, 7.8], "Al": [1.898, 6.0]}, "framework's_bonds": {"ideal": 24, "lost": 0, "new": 0}, "largest_shift_from_an_ideal_site_A": 0.41, "HSE06_gap_eV": 6.86}, "ilmenite-type": {"space_group": "R-3", "a_b_c_A": [5.215, 5.215, 14.497], "volume_per_formula_unit_A3": 56.91, "mean_bond_A_and_coordination": {"Gd": [2.274, 5.5], "Al": [1.94, 5.9]}, "framework's_bonds": {"ideal": 12, "lost": 0, "new": 0}, "largest_shift_from_an_ideal_site_A": 0.12, "HSE06_gap_eV": 6.24}, "4H hexagonal": {"space_group": "P31c", "a_b_c_A": [5.281, 5.281, 8.864], "volume_per_formula_unit_A3": 53.53, "mean_bond_A_and_coordination": {"Gd": [2.368, 6.3], "Al": [1.887, 5.9]}, "framework's_bonds": {"ideal": 24, "lost": 0, "new": 0}, "largest_shift_from_an_ideal_site_A": 0.53, "HSE06_gap_eV": 6.53}}, "run_times": ["a search with the learned potential PET-MAD, 3 runs (10 to 20 atoms): 29 to 68 s each on 16 vCPUs (AMD EPYC, Intel Xeon).", "PBEsol relaxation in VASP, 6 runs (10 to 20 atoms): 22 to 165 s each on 16 vCPUs (AMD EPYC, Intel Xeon).", "PBEsol forces on displaced atoms in VASP, 2 runs (20 atoms): 433 to 502 s each on 16 vCPUs (AMD EPYC).", "r²SCAN+rVV10 relaxation in VASP, 3 runs (10 to 20 atoms): 101 to 664 s each on 16 vCPUs (AMD EPYC).", "PBEsol permittivity and Born charges by perturbation theory in VASP, 2 runs (20 atoms): 297 to 316 s each on 16 vCPUs (AMD EPYC).", "r²SCAN+rVV10 forces on displaced atoms in VASP, 3 runs (20 atoms): 381 to 553 s each on 16 vCPUs (AMD EPYC, Intel Xeon).", "r²SCAN+rVV10 relaxation under constant forces in VASP (20 atoms): 456 s on 16 vCPUs (AMD EPYC).", "r²SCAN+rVV10 levels on a fine mesh in VASP (20 atoms): 199 s on 16 vCPUs (AMD EPYC).", "PBEsol relaxation under constant forces in VASP (20 atoms): 82 s on 16 vCPUs (AMD EPYC).", "PBEsol levels on a fine mesh in VASP, 4 runs (10 to 20 atoms): 44 to 122 s each on 16 vCPUs (AMD EPYC).", "LDA relaxation in VASP, 3 runs (10 to 20 atoms): 25 to 115 s each on 16 vCPUs (AMD EPYC).", "LDA forces on displaced atoms in VASP (20 atoms): 271 s on 16 vCPUs (AMD EPYC).", "LDA permittivity and Born charges by perturbation theory in VASP (20 atoms): 524 s on 16 vCPUs (AMD EPYC).", "LDA relaxation under constant forces in VASP (20 atoms): 66 s on 16 vCPUs (Intel Xeon).", "LDA levels on a fine mesh in VASP (20 atoms): 95 s on 16 vCPUs (AMD EPYC).", "HSE06 single point in VASP, 3 runs (10 to 20 atoms): 165 to 276 s each on 32 vCPUs (AMD EPYC).", "dielectric-dependent hybrid single point in VASP (20 atoms): 267 s on 32 vCPUs (AMD EPYC)."]}